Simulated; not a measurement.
{"film": "amorphous In–Ga oxide (In:Ga = 3:1)", "defect": "one H in an oxygen vacancy", "series": "Single H atoms in oxygen vacancies in amorphous In–Ga oxide (In:Ga = 3:1), from site to site", "method": "Plane-wave PAW DFT in our DFT code, at the one k-point (¼, ¼, ¼) and at the film's own fixed lattice. r²SCAN found the structures, with the middle of a smooth cutoff at 330 eV in the searches and then at 540 eV. HSE06, DD-PBE0 and HISS are single points at those structures, at 510 eV. DD-PBE0 has 1/ε∞ = 0.255 of exact exchange, by the film's calculated ε∞, and HISS is a double range-separated hybrid. An even number of electrons was relaxed without spin, and then tested for a lower magnetic state in r²SCAN, but in the hybrids only at saddles with a narrow gap. \"HSE06, relaxed\" is no single point, but has each structure converged again in HSE06. At each charge DFT relaxed starting structures about the site, and for a full shell that stayed there a learned potential proposed more. The lowest form at the site was taken, which needn't be the lowest in the cell. Where hops were searched, it then settled, step by step, into any lower minimum that it reaches with its electrons kept, either over less than 0.2 eV or, if that minimum is no hop away, by a way no higher than its lowest hop. Values are for the settled form unless they say otherwise. Only forms with the H on metal were searched, and a hydroxyl beside trapped electrons may lie lower. Further electrons count as the defect's if a metal within 4.2 Å of the H has a good share of them, so their trap may be a new bond beside it. Some starts at −1 moved metals or an O by 1 to 3 Å to make room for one, and how fast such a form arises is unknown. The learned potential followed up only the first round of those starts, and only where that gave a new or lower form. A hop moves an O or H by over 1.5 Å to another site, or changes what an H is bonded to. It keeps any trapped electrons at every minimum and saddle on its way, and in r²SCAN has a barrier back of at least 0.15 eV. Its barrier is r²SCAN's highest saddle over the start, with no zero-point energy or correction for images. Where it has several, those within 0.1 eV of that one were tested too, and some lower ones, as where its prefactor is large. Its rate adds the waiting time over any of them that lengthens the wait by a quarter or more in some method. An untested one may still be the slowest. A rate is along that one way, and counts no time in any minimum but the start. A hop's end may fall further. A single hop may be undone, so these aren't the activation energies of diffusion. Climbing-image nudged elastic bands (NEBs) ran towards the likeliest neighbouring minima. A saddle was sought at each hump, and any that converged was relaxed down both sides, until saddles, or NEBs with no hump, joined the two ends, or a few rounds had run. The lowest hops found are given, with each sort of end in turn. Rates are from harmonic transition-state theory with quantum modes and no thermal expansion, times Skodje and Truhlar's tunnelling factor for a parabolic barrier. A prefactor is one saddle's rate divided by exp(−barrier/kT), so it includes the zero-point energy, which the barrier leaves out. Every method's rate has r²SCAN's prefactor, in which any other mode within 15 cm⁻¹ of zero counts as 15. The modes are the whole cell's, at the lower cutoff. Structures and charges are r²SCAN's. In, Ga and Zn count as bonded to O within 2.65, 2.35 and 2.5 Å, and to H within 2.45, 2.2 and 2.25. A bond to O is broken or made if it passes that by 0.15 Å on both sides. Coordinates are in Å from the O, the vacant site, the H or the middle of two H.", "film's_making": "The film is modelled by 8 cubic, periodic and stoichiometric cells of 180 atoms, with no surface and no hydrogen of their own. A learned potential cooled each from a melt, at 10 K/ps from 1,900 to 700 K, at no pressure. r²SCAN relaxed the cells to zero pressure, though a cube keeps a shear stress of about 1 GPa, and aged them: it put a vacancy (neutral, and +2) or a proton at each O, or a hydride beside each metal atom, relaxed, undid that and relaxed again, and kept any form that was over 0.04 eV lower with no O–O or metal–metal bond. A wider search can still find lower ones. A sputtered or ALD film isn't made so, and its structure may differ.", "known_errors": "At 34 sites r²SCAN's search was repeated with twice the effort and another seed. Of their 50 lowest barriers, 37 stayed within 0.05 eV. The rest moved by a median of 24%, and three several-fold, mostly as the defect began in another form. At the full cutoff and with opposite finite differences, 12 hops' r²SCAN prefactors moved by 0.08 of a decade (root mean square; 20%), but the harmonic approximation itself wasn't tested. Converged again in cells eight times as large, in r²SCAN at the lower cutoff, 61 barriers moved by 0.10 eV (root mean square; 12% of their mean), and most where the defect rearranges the film widely. Nine more had saddles whose filled level lay over r²SCAN's conduction edge or within 0.3 eV of it, and at least four of those ionised. Even with their electrons kept at the defect, the nine fell by 25% on average (17% in HSE06 at those structures), and two by over 75%. At the same structures, 31 r²SCAN barriers differed in VASP by 0.05 eV (root mean square; 6%). Against the RPA at the same structures, 36 barriers of defects with H were on average 12% lower in r²SCAN, and 7 to 8% in HSE06 and DD-PBE0, while HISS's scattered by 12%. For 24 of bare vacancies, the root mean square difference was 5% in HSE06 and DD-PBE0, 10% in r²SCAN and 14% in HISS.", "lab_check": "We found no measured barrier or rate that is known to be this defect's, so these values are unchecked. Models of films' anneals and transistors' drift that were built on like calculations have missed their tests against measurements.", "cell": {"atoms": "In54 Ga18 O108", "side_Å": 13.26, "film's_density_g/cm³": 6.51}, "site": "cell 4, site 122 (In3Ga), an O that was chosen at random, apart from its cell's others", "charges": [{"charge": "+1", "start": {"vacant_O_site_in_the_perfect_film": {"its_metals_(and_how_many_O_each_has)": "Ga at 1.85 Å (4 O), In at 2.17 Å (6 O), In at 2.31 Å (5 O), In at 2.32 Å (6 O)", "Bader_charge_e": -1.32, "electron's_potential_energy_over_the_mean_at_O_eV": -0.51}, "hydrogen_is": "H on metal", "hydrogen": [{"nearest_O_Å": 2.67, "its_metals": "Ga at 1.63 Å (3 O), In at 2.03 Å (5 O)", "Bader_charge_e": -0.46}]}, "search": "36 relaxations at neighbouring places, 27 NEBs and 34 saddles", "hops": [{"hop": "from H on metal to a hydroxyl", "saddles_on_the_way": 1, "H_moves_Å": [3.09], "film's_change": {"furthest_move": "O by 0.64 Å", "move_over_0.5_Å": "3 O, 1 In and 1 Ga", "bonds_broken": "2 In–O and 1 Ga–O", "bonds_made": "1 Ga–O"}, "saddle": {"its_unstable_mode_moves_most": "H", "hydrogen": [{"nearest_O_Å": 1.54, "its_metals": "Ga at 1.79 Å (4 O), In at 1.92 Å (4 O)", "Bader_charge_e": -0.17}], "atoms_within_3.5_Å_of_the_moving_H_xyz": "H 0.00 0.00 0.00; O 0.97 1.09 0.48; Ga -0.72 0.25 -1.61; In 0.05 -1.85 0.50; O 1.13 0.10 -2.35; O -0.84 2.10 -1.57; O -1.51 -0.59 2.27; O 2.00 -1.98 -0.22; O -2.72 0.06 -0.77; Ga 2.49 -0.59 -1.31; In 1.59 0.68 2.34; In 0.80 2.95 -0.40; O 1.40 -1.38 2.38; Ga -3.00 -0.02 1.17; O -2.49 1.85 1.20", "imaginary_wavenumber_cm⁻¹": 982}, "end": {"hydrogen_is": "a hydroxyl", "hydrogen": [{"nearest_O_Å": 0.982, "next_O_Å": 2.1, "between_those_O_Å": 3.06, "nearest_O's_metals": "In at 2.08 Å (4 O), In at 2.13 Å (5 O)", "Bader_charge_e": 0.61}], "trapped_electrons": {"of_the_highest_filled_level": "Ga with 3 O has 19% (and gains 0.59 e), In with 4 O has 18% (and gains 0.59 e)", "closest_of_those_metals": "Ga–In at 2.68 Å, against 3.44 in the perfect film"}}, "end_over_the_start_eV": {"r²SCAN": -0.61, "HSE06": -0.73, "DD-PBE0": -0.73, "HISS": -0.63, "HSE06, relaxed": -0.74}, "barrier_eV": {"r²SCAN": 1.09, "HSE06": 1.04, "DD-PBE0": 1.05, "HISS": 1.21, "HSE06, relaxed": 1.04}, "barrier's_range_across_methods": {"eV": 0.18, "percent_of_their_mean": 16}, "zero-point_change_eV": -0.05, "rates": {"100 °C": {"prefactor_THz": 56.0, "log10_of_the_rate_per_second": {"r²SCAN": -0.9, "HSE06": -0.2, "DD-PBE0": -0.4, "HISS": -2.6, "HSE06, relaxed": -0.3}, "range_in_decades": 2.4, "H's_rate_over_D's": 2.5}, "250 °C": {"prefactor_THz": 30.0, "log10_of_the_rate_per_second": {"r²SCAN": 3.0, "HSE06": 3.5, "DD-PBE0": 3.4, "HISS": 1.8, "HSE06, relaxed": 3.4}, "range_in_decades": 1.7, "H's_rate_over_D's": 1.9}, "400 °C": {"prefactor_THz": 24.0, "log10_of_the_rate_per_second": {"r²SCAN": 5.2, "HSE06": 5.6, "DD-PBE0": 5.5, "HISS": 4.3, "HSE06, relaxed": 5.6}, "range_in_decades": 1.3, "H's_rate_over_D's": 1.7}}}, {"hop": "from H on metal to a hydroxyl", "saddles_on_the_way": 1, "H_moves_Å": [1.73], "film's_change": {"furthest_move": "O by 0.74 Å", "move_over_0.5_Å": "1 O", "bonds_broken": "1 In–O", "bonds_made": "1 In–O and 1 Ga–O"}, "saddle": {"its_unstable_mode_moves_most": "H", "hydrogen": [{"nearest_O_Å": 1.423, "next_O_Å": 2.75, "between_those_O_Å": 2.67, "nearest_O's_metals": "Ga at 1.97 Å (5 O), In at 2.15 Å (5 O), In at 2.20 Å (6 O)", "its_metals": "Ga at 2.03 Å (3 O), In at 2.12 Å (5 O), In at 2.43 Å (5 O)", "Bader_charge_e": -0.03}], "atoms_within_3.5_Å_of_the_moving_H_xyz": "H 0.00 0.00 0.00; O -0.59 -1.27 -0.26; Ga 0.40 1.84 -0.76; In 1.07 0.51 1.76; In -2.41 -0.11 -0.32; O 0.26 -1.56 2.26; O -0.31 1.41 -2.41; In 1.07 -2.48 -1.05; O 2.89 -0.12 0.89; O -2.36 -0.23 1.89; Ga -0.91 -2.72 1.03; O -2.48 1.96 0.12; O 2.23 -1.02 -2.03; O 2.20 1.92 -1.34; In 1.03 0.03 -3.29; O -0.57 1.23 3.18", "imaginary_wavenumber_cm⁻¹": 1329}, "end": {"hydrogen_is": "a hydroxyl", "hydrogen": [{"nearest_O_Å": 0.978, "next_O_Å": 2.18, "between_those_O_Å": 2.64, "nearest_O's_metals": "Ga at 2.01 Å (5 O), In at 2.28 Å (5 O), In at 2.29 Å (6 O)", "Bader_charge_e": 0.54}], "trapped_electrons": {"of_the_highest_filled_level": "Ga with 3 O has 19% (and gains 0.63 e), In with 5 O has 14% (and gains 0.53 e)", "closest_of_those_metals": "Ga–In at 2.69 Å, against 3.44 in the perfect film"}}, "end_over_the_start_eV": {"r²SCAN": 0.29, "HSE06": 0.19, "DD-PBE0": 0.2, "HISS": 0.38, "HSE06, relaxed": 0.14}, "barrier_eV": {"r²SCAN": 1.12, "HSE06": 1.19, "DD-PBE0": 1.21, "HISS": 1.51, "HSE06, relaxed": 1.2}, "barrier's_range_across_methods": {"eV": 0.39, "percent_of_their_mean": 31}, "zero-point_change_eV": -0.11, "rates": {"100 °C": {"prefactor_THz": 910.0, "log10_of_the_rate_per_second": {"r²SCAN": -0.2, "HSE06": -1.2, "DD-PBE0": -1.4, "HISS": -5.5, "HSE06, relaxed": -1.3}, "range_in_decades": 5.3, "H's_rate_over_D's": 4.6}, "250 °C": {"prefactor_THz": 210.0, "log10_of_the_rate_per_second": {"r²SCAN": 3.5, "HSE06": 2.8, "DD-PBE0": 2.7, "HISS": -0.3, "HSE06, relaxed": 2.8}, "range_in_decades": 3.8, "H's_rate_over_D's": 2.3}, "400 °C": {"prefactor_THz": 130.0, "log10_of_the_rate_per_second": {"r²SCAN": 5.7, "HSE06": 5.2, "DD-PBE0": 5.0, "HISS": 2.8, "HSE06, relaxed": 5.1}, "range_in_decades": 2.9, "H's_rate_over_D's": 1.9}}}, {"hop": "from H on metal to a hydroxyl", "saddles_on_the_way": 2, "H_moves_Å": [2.84], "film's_change": {"furthest_move": "In by 1.37 Å", "move_over_0.5_Å": "1 In and 1 O", "bonds_broken": "2 In–O and 1 Ga–O", "bonds_made": "1 In–O"}, "saddle": {"its_unstable_mode_moves_most": "H", "hydrogen": [{"nearest_O_Å": 1.4, "next_O_Å": 2.62, "between_those_O_Å": 3.0, "nearest_O's_metals": "Ga at 1.94 Å (5 O), In at 2.14 Å (5 O), In at 2.33 Å (6 O)", "its_metals": "Ga at 1.78 Å (3 O), In at 2.33 Å (5 O)", "Bader_charge_e": -0.07}], "atoms_within_3.5_Å_of_the_moving_H_xyz": "H 0.00 0.00 0.00; O -1.35 0.36 -0.01; Ga 1.10 0.56 -1.28; In 1.67 -0.56 1.52; Ga -1.55 0.37 1.91; In -1.79 -1.69 -0.49; O 0.70 2.34 -0.94; O 0.39 0.00 -2.88; O 0.03 -0.17 2.93; In -1.26 2.68 -0.16; O -0.93 2.20 1.83; O -1.80 -1.77 1.66; O -0.12 -3.00 -0.61; O 2.48 1.42 1.40; O 2.91 0.62 -1.68; O 1.19 -2.67 1.91", "imaginary_wavenumber_cm⁻¹": 1260}, "end": {"hydrogen_is": "a hydroxyl", "hydrogen": [{"nearest_O_Å": 0.973, "next_O_Å": 2.09, "between_those_O_Å": 2.95, "nearest_O's_metals": "In at 2.25 Å (5 O), In at 2.31 Å (6 O), In at 2.31 Å (6 O)", "Bader_charge_e": 0.56}], "trapped_electrons": {"of_the_highest_filled_level": "Ga with 3 O has 21% (and gains 0.70 e), In with 5 O has 14% (and gains 0.45 e)", "closest_of_those_metals": "Ga–In at 2.78 Å, against 3.44 in the perfect film"}}, "end_over_the_start_eV": {"r²SCAN": 0.65, "HSE06": 0.58, "DD-PBE0": 0.59, "HISS": 0.73, "HSE06, relaxed": 0.58}, "barrier's_range_across_methods": {"eV": 0.15, "percent_of_their_mean": 10}, "zero-point_change_eV": -0.04, "rates": {"100 °C": {"prefactor_THz": 530.0, "log10_of_the_rate_per_second": {"r²SCAN": -5.6, "HSE06": -5.0, "DD-PBE0": -5.2, "HISS": -6.6, "HSE06, relaxed": -4.6}, "range_in_decades": 2.0, "H's_rate_over_D's": 3.7}, "250 °C": {"prefactor_THz": 220.0, "log10_of_the_rate_per_second": {"r²SCAN": -0.1, "HSE06": 0.3, "DD-PBE0": 0.2, "HISS": -0.9, "HSE06, relaxed": 0.6}, "range_in_decades": 1.4, "H's_rate_over_D's": 2.1}, "400 °C": {"prefactor_THz": 160.0, "log10_of_the_rate_per_second": {"r²SCAN": 3.0, "HSE06": 3.3, "DD-PBE0": 3.2, "HISS": 2.4, "HSE06, relaxed": 3.5}, "range_in_decades": 1.1, "H's_rate_over_D's": 1.8}}}], "notes": ["The search also has a saddle that r²SCAN converged from a structure to which HSE06 had carried a higher one."]}], "note_on_the_runs": "A run of rough relaxations has up to four, with the time of all and the steps of the longest.", "run_times": ["rough r²SCAN relaxations of a search, in our DFT code, 9 runs (180 atoms): 458 to 886 s each on 8 vCPUs (AMD EPYC).", "rough r²SCAN bands, with their saddles and descents, in our DFT code, 27 runs (180 atoms): 228 to 2,366 s each on 8 vCPUs (AMD EPYC, AMD EPYC 9755, Intel Xeon).", "r²SCAN saddle search and single point, in our DFT code, 4 runs (180 atoms): 242 to 462 s each on 8 vCPUs (AMD EPYC, AMD EPYC 9755).", "HSE06 saddle search and single point, in our DFT code, 3 runs (180 atoms): 31 to 64 s each on one H200.", "a rough r²SCAN saddle and its descents, in our DFT code (180 atoms): 2,263 s on 4 vCPUs (Intel Xeon).", "single points in HSE06, DD-PBE0, HISS, with the search for lower states, in our DFT code, 2 runs (180 atoms): 40 s each on one H100.", "HSE06 saddle search and single point, in our DFT code (180 atoms): 30 s on one H100.", "r²SCAN relaxation and single point, in our DFT code, 3 runs (180 atoms): 174 to 387 s each on 8 vCPUs (AMD EPYC, AMD EPYC 9755).", "HSE06 relaxation and single point, in our DFT code (180 atoms): 25 s on one H100.", "the whole cell's rough r²SCAN force constants, by finite differences, in our DFT code, 3 runs (180 atoms): 197 to 210 s each on one H200.", "the whole cell's rough r²SCAN force constants, by finite differences, in our DFT code (180 atoms): 221 s on one H100.", "single points in HSE06, DD-PBE0, HISS, with the search for lower states, in our DFT code, 4 runs (180 atoms): 39 to 43 s each on one H200.", "HSE06 relaxation and single point, in our DFT code, 2 runs (180 atoms): 22 to 25 s each on one H200."]}